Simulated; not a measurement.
{"formula": "BaScZn4", "space_group": "P6/mmm", "property": "plasma frequency and Fermi velocity", "method": {"name": "r²SCAN", "program": "The DFT code and BoltzTraP2 26.3.1", "known_error": "In our tests on 28 metals, its plasma frequencies missed the measured ones by 13% in the median and were mostly too high, most of all in the magnets Fe and FeSn, at 1.7 and 2.6 times the measured."}, "notes": ["BoltzTraP2 interpolated the bands from 336 irreducible k-points. The sums over the Fermi surface are at 300 K, without spin–orbit coupling. The plasma frequency is Drude's, unscreened. All electrons are taken to have one mean free path λ, which isn't calculated. Correlations that make electrons heavier are left out."], "values": {"plasma_frequency_eV": 3.1, "rms_fermi_velocity_1e5_m_per_s": 4.39, "resistivity_times_mean_free_path_1e-16_ohm_m2": 26.4, "lowest_plasma_frequency_eV": 1.28, "highest_plasma_frequency_eV": 3.69, "resistivity_times_mean_free_path_along_best_axis_1e-16_ohm_m2": 19.3, "resistivity_times_mean_free_path_along_worst_axis_1e-16_ohm_m2": 101}, "structure": {"cell": {"a": 4.441, "c": 7.823}, "sites": [["Ba", "1a", 0, 0, 0], ["Sc", "1b", 0, 0, 0.5], ["Zn", "4h", "1/3", "2/3", 0.326]], "relaxed_in": "r²SCAN", "starting_structure": "a guess, made by putting other elements into another crystal's structure, and relaxing or resizing it with learned potentials"}, "ground_state": {"method": "r²SCAN", "program": "dft", "energy_above_hull_meV_per_atom": 0, "magnetic_order": "none"}, "notes_on_the_results": {"notes": ["The plasma frequency is 3.69 eV in the ab plane and 1.28 along c, with a root mean square of 3.10. On their own k-mesh, these sums have 0.43 states per eV and atom at the Fermi level.", "The resistivity times λ is 19.3 × 10⁻¹⁶ Ω m² in the ab plane and 101 along c, with a harmonic mean of 26.4."]}, "run_times": {"this_property": ["r²SCAN single point with band energies, 2 runs (6 atoms, 405 k-points): 11 s (bands at 64 k-points) and 14 s (bands at 135 k-points) on 4 vCPUs (AMD EPYC).", "r²SCAN single point with band energies, 3 runs (6 atoms, 405 k-points): from 10 s to 11 s (both of those: bands at 320 k-points) on 16 vCPUs (AMD EPYC), summing to 31 s.", "BoltzTraP2, band interpolation and Boltzmann transport, 3 runs (6 atoms, 6 bands): from 7 s (64 irreducible k-points) to 7 s (336 irreducible k-points) on 4 vCPUs (AMD EPYC), summing to 21 s.", "Together these used 11 vCPU-minutes."]}}